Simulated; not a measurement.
{"property": "segregation of a dopant, solute or vacancy to a planar fault", "host": "Ge", "host_structure": "hexagonal-diamond", "fault": "I3 (T2) stacking fault on (0 0 0 1)", "guest": "Ga on a site of Ge, at a charge of −1", "series": ["Guests on sites of Ge at the I3 (T2) stacking fault on (0 0 0 1) in hexagonal-diamond Ge"], "definition": "A segregation energy is that of the cell with the guest at a site, less that with it at the reference, 11.9 Å from the fault's middle. A negative one means that the fault binds the guest. The cell has a uniform background of opposite charge, and no free carriers. The record is for this charge alone, which needn't be the stable one.", "method": "r²SCAN in VASP 6.6.1, with plane waves and PAW, in a fixed periodic cell of 192 sites, in which the faults lie 26 Å apart and the guest 13.9 Å from its images. The learned potential PET-MAD, which knows no charge, relaxed 24 starts, with the guest or its neighbours pushed off each site. r²SCAN relaxed every atom, from each ideal site, shaken and without symmetry. It took the PAW files Ge and Ga_d, and our own optimiser moved the atoms. Any Bader charges are critic2's, on VASP's grid, and any moments are within the PAW spheres. The plane waves had a cutoff of 350 eV, with Gaussian smearing of 0.01 eV, and energies are taken to zero width. The k-mesh was 2×2×1, shifted off Γ. Each final structure was run with and without spin, unless it had closed shells and a gap of over 0.4 eV, and the lower state kept. HSE06 and PBEsol repeated the main sites as single points on r²SCAN's structures, at 350 and 350 eV. The structures were scaled by 1.004 for PBEsol, which brings the pure host to that functional's own volume. HSE06 began from r²SCAN's spin, at the one k-point (¼, ¼, ¼) and with a coarser grid for the orbitals, and its energies add r²SCAN's change from those to its own mesh and grid. There is no spin–orbit coupling, and no vibration or temperature. Neighbours are listed out to 2.99 Å, or to 1.22 times the nearest one's distance if that is more. The clean fault's and the perfect crystal's values are from smaller cells, with their own meshes and cutoffs. VASP's warning BRMIX is harmless where it comes from starting a charged cell with neutral atoms' densities.", "known_errors": "No segregation energy has been checked against a measurement. Wider or longer cells moved ten guests' energies by 0.003 eV (3%) on average, and at most by 0.019. A search with about three times the starts, and harder shakes, changed one of 32 cases drawn at random by over 0.01 eV: an interstitial H, by 0.08. None of those guests had a lone pair. Any checks and tests that are quoted were made in another program, our DFT code, on like cells. On 33 cases in semiconductors, the two programs' segregation energies differed on average by 0.005 eV (2%) in r²SCAN and 0.004 (2%) in HSE06, and at most by 0.04 of 1.5 eV.", "segregation_energy_on_the_site_nearest_the_fault's_middle_eV": {"r2SCAN": -0.008, "HSE06": -0.005, "PBEsol": -0.009}, "agreement": "Every method is within 0.01 of zero.", "lowest_site_near_the_fault": {"height_ang": -5.35, "segregation_energy_eV": {"r2SCAN": -0.01, "HSE06": -0.007, "PBEsol": -0.011}}, "sites": [{"height_ang": -1.24, "segregation_energy_eV": {"r2SCAN": -0.008, "HSE06": -0.005, "PBEsol": -0.009}, "r2SCAN": {"without_the_guest": {"stacking": "hexagonal", "neighbours_ang": "3 Ge at 2.453, 1 Ge at 2.477"}, "neighbours_ang": "3 Ge at 2.423, 1 Ge at 2.446", "move_off_the_site_ang": 0.0, "bader_charge_e": 0.3, "gap_on_a_mesh_that_misses_the_band_edges_eV": 0.69}}, {"height_ang": -2.07, "segregation_energy_eV": {"r2SCAN": -0.004, "HSE06": 0.001, "PBEsol": -0.008}, "r2SCAN": {"without_the_guest": {"stacking": "cubic", "neighbours_ang": "4 Ge at 2.453"}, "neighbours_ang": "4 Ge at 2.423", "move_off_the_site_ang": 0.01, "bader_charge_e": 0.3, "gap_on_a_mesh_that_misses_the_band_edges_eV": 0.69}}, {"height_ang": -4.52, "segregation_energy_eV": {"r2SCAN": -0.004}, "r2SCAN": {"without_the_guest": {"stacking": "cubic", "neighbours_ang": "4 Ge at 2.453"}, "neighbours_ang": "4 Ge at 2.424", "move_off_the_site_ang": 0.01, "bader_charge_e": 0.3, "gap_on_a_mesh_that_misses_the_band_edges_eV": 0.66}}, {"height_ang": -5.35, "segregation_energy_eV": {"r2SCAN": -0.01, "HSE06": -0.007, "PBEsol": -0.011}, "r2SCAN": {"without_the_guest": {"stacking": "hexagonal", "neighbours_ang": "3 Ge at 2.453, 1 Ge at 2.474"}, "neighbours_ang": "3 Ge at 2.423, 1 Ge at 2.445", "move_off_the_site_ang": 0.0, "bader_charge_e": 0.3, "gap_on_a_mesh_that_misses_the_band_edges_eV": 0.66}}, {"height_ang": -11.12, "segregation_energy_eV": {"r2SCAN": -0.002}, "r2SCAN": {"without_the_guest": {"stacking": "hexagonal", "neighbours_ang": "3 Ge at 2.454, 1 Ge at 2.472"}, "neighbours_ang": "3 Ge at 2.426, 1 Ge at 2.443", "move_off_the_site_ang": 0.0, "bader_charge_e": 0.3, "gap_on_a_mesh_that_misses_the_band_edges_eV": 0.61}}, {"height_ang": 11.95, "role": "the reference", "stands_at_eV": 0.0, "r2SCAN": {"without_the_guest": {"stacking": "hexagonal", "neighbours_ang": "3 Ge at 2.454, 1 Ge at 2.472"}, "neighbours_ang": "3 Ge at 2.425, 1 Ge at 2.441", "move_off_the_site_ang": 0.0, "bader_charge_e": 0.3, "gap_on_a_mesh_that_misses_the_band_edges_eV": 0.61}}], "clean_fault_r2SCAN": {"energy_mJ_per_m2": -93.2, "expansion_along_the_normal_ang": -0.052, "volume_for_each_site_ang3": 22.84}, "perfect_crystal_r2SCAN": {"space_group": "P6_3/mmc (194)", "unstrained_cell_to_which_the_indices_refer": {"a_ang": 4.0, "b_ang": 4.0, "c_ang": 6.608, "alpha": 90.0, "beta": 90.0, "gamma": 120.0}, "bulk_modulus_at_fixed_shape_and_sites_GPa": 74, "unstrained_gap_on_its_own_denser_mesh_eV": 0.1}, "structures_r2SCAN": {"about": "The atoms are those nearest the guest, in Å from it, with z along the fault's normal.", "cell_ang": [[11.999, -6.927, 0.0], [0.0, 13.855, 0.0], [0.0, 0.0, 26.379]], "at_a_height_of_-1.24_ang": ["Ga 0.000 0.000 0.000", "Ge -1.975 -1.139 -0.819", "Ge 0.000 2.280 -0.820", "Ge 1.974 -1.140 -0.820", "Ge -0.002 -0.001 2.446", "Ge 1.980 3.469 -0.020", "Ge 3.994 -0.020 -0.020", "Ge 2.013 -3.450 -0.019", "Ge -1.982 3.468 -0.020", "Ge -2.015 -3.450 -0.020", "Ge -3.996 -0.020 -0.020", "Ge 2.010 -1.163 -3.266", "Ge -0.003 2.323 -3.266", "Ge -2.015 -1.163 -3.265", "Ge -1.982 -1.145 3.307", "Ge 0.000 2.289 3.308", "Ge 1.982 -1.145 3.307"], "at_the_reference": ["Ga 0.000 0.000 0.000", "Ge 1.976 1.139 -0.822", "Ge -0.001 -2.283 -0.822", "Ge -1.978 1.140 -0.821", "Ge 0.001 0.000 2.441", "Ge -2.015 3.449 -0.016", "Ge 2.017 3.449 -0.016", "Ge -3.995 0.020 -0.016", "Ge 3.996 0.020 -0.017", "Ge -1.979 -3.471 -0.016", "Ge 1.981 -3.470 -0.017", "Ge 1.982 1.143 3.309", "Ge -1.982 1.143 3.308", "Ge 2.008 1.158 -3.287", "Ge -2.009 1.159 -3.288", "Ge 0.000 -2.289 3.309", "Ge 0.000 -2.320 -3.288", "Ge 0.001 -0.001 -4.113"]}, "run_times": ["r²SCAN relaxation of the perfect crystal, in VASP (4 atoms): 275 s on 16 vCPUs (AMD EPYC).", "r²SCAN relaxation of a fault, with single points of it and of the perfect crystal, in VASP (16 atoms): 257 s on 32 vCPUs (AMD EPYC).", "a search of a guest's sites and forms on the learned potential PET-MAD (192 atoms): 80 s on 16 vCPUs (AMD EPYC).", "r²SCAN runs of the wide cell without a guest, in VASP, 2 runs (192 atoms): 614 to 2,757 s each on 32 vCPUs (AMD EPYC).", "r²SCAN relaxation and single point of a guest at one site, in VASP, 6 runs (192 atoms): 1,776 to 3,508 s each on 32 vCPUs (AMD EPYC).", "HSE06 single points on r²SCAN's structures, in VASP, 4 runs (192 atoms): 2,411 to 2,679 s each on 32 vCPUs (AMD EPYC, Intel Xeon).", "PBEsol search for the perfect crystal's volume, in VASP (4 atoms): 21 s on 16 vCPUs (AMD EPYC).", "PBEsol single points on r²SCAN's structures, in VASP, 4 runs (192 atoms): 868 to 1,921 s each on 32 vCPUs (AMD EPYC, Intel Xeon)."]}